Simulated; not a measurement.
{"series": "Grain boundaries in MoP (WC type): twins by 180° on planes through [1-100]", "what_changes": "twice the plane's angle to (0001)", "about": "These values are gathered from the members' own records, and the series may have further members that aren't given here. A pair of members is compared in the methods that have both. The methods disagree on it if two put it in opposite orders, each by more than any stated margin, and it's otherwise too close to tell if one is within that margin. Signs are counted likewise. A percentage is null where the mean size is within the margin. Agreement between methods doesn't show that they're right.", "quantities": [{"quantity": "the boundary's energy, in J/m²", "methods_and_checks": [{"for": ["37°, (11-26) twin boundary", "43°, (11-25) twin boundary", "126°, (11-21) twin boundary"], "about": "DFT at 0 K in the DFT code, on the lowest form that a search with potentials found, but for any that was set aside. r²SCAN relaxed it, and PBEsol and RPBE are single points, scaled to their own bulk volumes. The boundary has the crystal's own composition. The parted faces keep the boundary's repeat, or a small multiple of it, with no larger reconstruction, and may keep part of the boundary. A larger repeat or a further search may find a weaker cut. Our energies of conducting compounds' boundaries have no lab check, as we found no usable measurement."}, {"for": ["53°, (11-24) twin boundary", "67°, (11-23) twin boundary", "77°, (22-45) twin boundary", "89°, (11-22) twin boundary", "106°, (22-43) twin boundary", "143°, (33-62) twin boundary", "152°, (22-41) twin boundary", "161°, (33-61) twin boundary", "180°, (11-20) twin boundary"], "about": "DFT at 0 K in the DFT code, on the lowest form that a search with potentials found, but for any that was set aside. r²SCAN relaxed it, and PBEsol and RPBE are single points, scaled to their own bulk volumes. The boundary has the crystal's own composition. The parted faces keep the boundary's repeat, with no larger reconstruction, and may keep part of the boundary. A larger repeat or a further search may find a weaker cut. Our energies of conducting compounds' boundaries have no lab check, as we found no usable measurement."}], "members": [{"member": "37°, (11-26) twin boundary", "r²SCAN": 1.972, "PBEsol": 1.993, "RPBE": 1.746}, {"member": "43°, (11-25) twin boundary", "r²SCAN": 2.086, "PBEsol": 2.112, "RPBE": 1.85}, {"member": "53°, (11-24) twin boundary", "r²SCAN": 1.825, "PBEsol": 1.811, "RPBE": 1.614}, {"member": "67°, (11-23) twin boundary", "r²SCAN": 1.92, "PBEsol": 1.894, "RPBE": 1.693}, {"member": "77°, (22-45) twin boundary", "r²SCAN": 1.9, "PBEsol": 1.838, "RPBE": 1.672}, {"member": "89°, (11-22) twin boundary", "r²SCAN": 1.117, "PBEsol": 0.971, "RPBE": 0.953}, {"member": "106°, (22-43) twin boundary", "r²SCAN": 1.946, "PBEsol": 1.928, "RPBE": 1.739}, {"member": "126°, (11-21) twin boundary", "r²SCAN": 1.093, "PBEsol": 1.013, "RPBE": 0.965}, {"member": "143°, (33-62) twin boundary", "r²SCAN": 1.814, "PBEsol": 1.839, "RPBE": 1.628}, {"member": "152°, (22-41) twin boundary", "r²SCAN": 1.886, "PBEsol": 1.928, "RPBE": 1.692}, {"member": "161°, (33-61) twin boundary", "r²SCAN": 1.977, "PBEsol": 1.997, "RPBE": 1.776}, {"member": "180°, (11-20) twin boundary", "r²SCAN": 0.952, "PBEsol": 1.074, "RPBE": 0.83}], "agreement": {"margin": 0.02, "all methods": {"on_each_member's_sign": {"agree": 12, "disagree": 0}, "on_each_pair's_order": {"agree": 55, "disagree": 4, "too_close_to_tell": 7}}, "PBEsol against r²SCAN": {"on_each_member's_sign": {"agree": 12, "disagree": 0}, "on_each_pair's_order": {"agree": 56, "disagree": 4, "too_close_to_tell": 6}, "mean_difference": -0.0075, "mean_absolute_difference_as_percent_of_the_mean_size": 2.9, "mean_absolute_difference_in_changes_between_members_as_percent_of_their_mean_size": 18.5}, "RPBE against r²SCAN": {"on_each_member's_sign": {"agree": 12, "disagree": 0}, "on_each_pair's_order": {"agree": 59, "disagree": 0, "too_close_to_tell": 7}, "mean_difference": -0.194, "mean_absolute_difference_as_percent_of_the_mean_size": 11.4, "mean_absolute_difference_in_changes_between_members_as_percent_of_their_mean_size": 10.4}}}, {"quantity": "the work of separation, in J/m²", "methods_and_checks": [{"for": ["37°, (11-26) twin boundary", "43°, (11-25) twin boundary", "126°, (11-21) twin boundary"], "about": "DFT at 0 K in the DFT code, on the lowest form that a search with potentials found, but for any that was set aside. r²SCAN relaxed it, and PBEsol and RPBE are single points, scaled to their own bulk volumes. The boundary has the crystal's own composition. The parted faces keep the boundary's repeat, or a small multiple of it, with no larger reconstruction, and may keep part of the boundary. A larger repeat or a further search may find a weaker cut. Our energies of conducting compounds' boundaries have no lab check, as we found no usable measurement."}, {"for": ["53°, (11-24) twin boundary", "67°, (11-23) twin boundary", "77°, (22-45) twin boundary", "89°, (11-22) twin boundary", "106°, (22-43) twin boundary", "143°, (33-62) twin boundary", "152°, (22-41) twin boundary", "161°, (33-61) twin boundary", "180°, (11-20) twin boundary"], "about": "DFT at 0 K in the DFT code, on the lowest form that a search with potentials found, but for any that was set aside. r²SCAN relaxed it, and PBEsol and RPBE are single points, scaled to their own bulk volumes. The boundary has the crystal's own composition. The parted faces keep the boundary's repeat, with no larger reconstruction, and may keep part of the boundary. A larger repeat or a further search may find a weaker cut. Our energies of conducting compounds' boundaries have no lab check, as we found no usable measurement."}], "members": [{"member": "37°, (11-26) twin boundary", "r²SCAN": 2.71, "PBEsol": 3.16, "RPBE": 2.17}, {"member": "43°, (11-25) twin boundary", "r²SCAN": 2.65, "PBEsol": 3.13, "RPBE": 2.11}, {"member": "53°, (11-24) twin boundary", "r²SCAN": 2.91, "PBEsol": 3.39, "RPBE": 2.32}, {"member": "67°, (11-23) twin boundary", "r²SCAN": 3.1, "PBEsol": 3.62, "RPBE": 2.64}, {"member": "77°, (22-45) twin boundary", "r²SCAN": 2.82, "PBEsol": 3.34, "RPBE": 2.38}, {"member": "89°, (11-22) twin boundary", "r²SCAN": 3.2, "PBEsol": 3.83, "RPBE": 2.75}, {"member": "106°, (22-43) twin boundary", "r²SCAN": 2.71, "PBEsol": 3.19, "RPBE": 2.26}, {"member": "126°, (11-21) twin boundary", "r²SCAN": 3.73, "PBEsol": 4.23, "RPBE": 3.09}, {"member": "143°, (33-62) twin boundary", "r²SCAN": 3.21, "PBEsol": 3.66, "RPBE": 2.7}, {"member": "152°, (22-41) twin boundary", "r²SCAN": 3.15, "PBEsol": 3.56, "RPBE": 2.64}, {"member": "161°, (33-61) twin boundary", "r²SCAN": 3.09, "PBEsol": 3.54, "RPBE": 2.6}, {"member": "180°, (11-20) twin boundary", "r²SCAN": 4.19, "PBEsol": 4.5, "RPBE": 3.61}], "agreement": {"margin": 0.04, "all methods": {"on_each_member's_sign": {"agree": 12, "disagree": 0}, "on_each_pair's_order": {"agree": 58, "disagree": 2, "too_close_to_tell": 6}}, "PBEsol against r²SCAN": {"on_each_member's_sign": {"agree": 12, "disagree": 0}, "on_each_pair's_order": {"agree": 59, "disagree": 1, "too_close_to_tell": 6}, "mean_difference": 0.473, "mean_absolute_difference_as_percent_of_the_mean_size": 15.2, "mean_absolute_difference_in_changes_between_members_as_percent_of_their_mean_size": 16.6}, "RPBE against r²SCAN": {"on_each_member's_sign": {"agree": 12, "disagree": 0}, "on_each_pair's_order": {"agree": 60, "disagree": 1, "too_close_to_tell": 5}, "mean_difference": -0.517, "mean_absolute_difference_as_percent_of_the_mean_size": 16.5, "mean_absolute_difference_in_changes_between_members_as_percent_of_their_mean_size": 15.3}}}, {"quantity": "the excess volume, in Å³/Å²", "methods_and_checks": [{"for": ["37°, (11-26) twin boundary", "43°, (11-25) twin boundary", "126°, (11-21) twin boundary"], "about": "DFT at 0 K in the DFT code, on the lowest form that a search with potentials found, but for any that was set aside. r²SCAN relaxed it, and PBEsol and RPBE are single points, scaled to their own bulk volumes. The boundary has the crystal's own composition. The parted faces keep the boundary's repeat, or a small multiple of it, with no larger reconstruction, and may keep part of the boundary. A larger repeat or a further search may find a weaker cut. Our energies of conducting compounds' boundaries have no lab check, as we found no usable measurement."}, {"for": ["53°, (11-24) twin boundary", "67°, (11-23) twin boundary", "77°, (22-45) twin boundary", "89°, (11-22) twin boundary", "106°, (22-43) twin boundary", "143°, (33-62) twin boundary", "152°, (22-41) twin boundary", "161°, (33-61) twin boundary", "180°, (11-20) twin boundary"], "about": "DFT at 0 K in the DFT code, on the lowest form that a search with potentials found, but for any that was set aside. r²SCAN relaxed it, and PBEsol and RPBE are single points, scaled to their own bulk volumes. The boundary has the crystal's own composition. The parted faces keep the boundary's repeat, with no larger reconstruction, and may keep part of the boundary. A larger repeat or a further search may find a weaker cut. Our energies of conducting compounds' boundaries have no lab check, as we found no usable measurement."}], "members": [{"member": "37°, (11-26) twin boundary", "r²SCAN": 0.39}, {"member": "43°, (11-25) twin boundary", "r²SCAN": 0.41}, {"member": "53°, (11-24) twin boundary", "r²SCAN": 0.28}, {"member": "67°, (11-23) twin boundary", "r²SCAN": 0.34}, {"member": "77°, (22-45) twin boundary", "r²SCAN": 0.29}, {"member": "89°, (11-22) twin boundary", "r²SCAN": 0.08}, {"member": "106°, (22-43) twin boundary", "r²SCAN": 0.28}, {"member": "126°, (11-21) twin boundary", "r²SCAN": 0.07}, {"member": "143°, (33-62) twin boundary", "r²SCAN": 0.26}, {"member": "152°, (22-41) twin boundary", "r²SCAN": 0.34}, {"member": "161°, (33-61) twin boundary", "r²SCAN": 0.3}, {"member": "180°, (11-20) twin boundary", "r²SCAN": 0.46}]}]}